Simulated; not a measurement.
{"formula": "Y8CuGe5", "space_group": "I-4", "property": "Bader charges", "method": {"name": "r²SCAN, with Bader's analysis of the density", "program": "our DFT code", "known_error": "In our tests on over 100 crystals, our DFT code's and VASP's mean charges of an element differed by 0.01 e in the median, and by about 0.3 e at most, in perchlorates, where our DFT code's match a calculation with all the electrons."}, "notes": ["A Bader charge is not an oxidation state: in a salt it's usually smaller, and in an alloy it also counts how the atoms share the space.", "Our own script averages the atoms' charges, and gives any maximum of the density on a bond between two like atoms of a non-metal or metalloid to those atoms.", "Electrons between the atoms, as in an electride, count as an atom's unless the density has a maximum there."], "caution": "The crystal's structure or ground state is in some doubt; see the notes after the results.", "values": {"mean_charges_e": {"Y": 1.58, "Cu": -1.8, "Ge": -2.17}, "mean_basin_volumes_Å3": {"Y": 17.3, "Cu": 31.0, "Ge": 34.7}}, "structure": {"cell": {"a": 8.78, "c": 8.906}, "sites": [["Y", "8g", 0.064, 0.3135, 0.943], ["Y", "8g", 0.0691, 0.1864, 0.3142], ["Cu", "2a", 0, 0, 0], ["Ge", "2c", 0, 0.5, 0.25], ["Ge", "8g", 0.1269, 0.2505, 0.627]], "relaxed_in": "r²SCAN", "starting_structure": "a guess, made by putting other elements into a known structure and scaling its cell"}, "ground_state": {"method": "r²SCAN", "program": "our DFT code", "energy_above_hull_meV_per_atom": 61, "magnetic_order": "ferromagnetic", "kind_of_order_is_decided_in_this_method": false}, "notes_on_the_results": {"notes": ["The remaining notes are on the crystal's structure and ground state.", "The magnetic order is undecided, since no order with opposed spins was tried. DFT often gives a metal weak moments that the real one lacks, so this one's may not be real."]}, "run_times": {"this_property": ["Our DFT code, r²SCAN single point with Bader charges (14 atoms, 256 k-points, spin-polarised): 89 s on 16 vCPUs (AMD EPYC)."]}}